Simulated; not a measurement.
{"material": "R3m CsGeI₃(11-20) on I-42d CdSnAs₂(110)", "family": "junctions of semiconductors and insulators", "design": {"substrate": "CdSnAs2", "film": "CsGeI3", "fit": 1}, "method": "One abrupt interface between two stoichiometric slabs in vacuum, at 0 K, with the film strained to the substrate. Indices are on the axes of each space group's standard setting. Each crystal was relaxed beforehand in r²SCAN+rVV10 in VASP. The learned potential PET-MAD ranked its faces and endings, and with D3 chose the arrangement, and but for magnetic metals and some other magnets set the film's thinning and inner displacements and each slab's far face, which DFT holds as they are. r²SCAN+rVV10 in our DFT code (PAW, 480 eV, dipole correction) relaxed up to 6 Å on each side of the interface, and the same atoms of each slab alone, for up to three pairs of endings. The values are those of the pair with the highest work of separation less the cost of its two cuts, which is the potential's less what the bare slabs gain in DFT. Band edges are those of the unstrained bulk crystals in HSE06, plus any spin–orbit shift from r²SCAN in VASP, lined up by the atoms' potentials in each slab's middle, and followed to the interface along any field there.", "check_against_measurements": {"summary": "The valence offsets were compared with published measurements on 103 pairs, whatever face was measured, and the conduction offsets on 40, many of them derived from measured gaps. They were 0.91 and 0.93 eV off (root mean square). Half of the valence offsets were within 0.38 eV, but 19 missed by over 1 eV, and the worst by 3.9 eV. Sorted afterwards, those with a face that is said to be made neutral by a partly filled plane, or with a warning of a field, did no better than predicting no change, and those with a gap of over 6 eV were about 1.2 eV off. The work and the dipole are unchecked. About a fifth of the library was added after this comparison: most of its magnets, ordered alloys and semimetals, every crystal of over 24 atoms, and those with Pr, Nd or a noble gas.", "properties": {"valence offset": {"bar": "missed, with a mean error in a change of 0.92 eV, against a bar of 0.35 and 1.76 for predicting no change", "least_change_taken_as_resolved": "0.95 eV"}, "conduction offset": {"bar": "missed, with a mean error in a change of 0.70 eV, against a bar of 0.35 and 1.42 for predicting no change", "least_change_taken_as_resolved": "0.95 eV"}}}, "known_limit": "Our DFT code often warns that a k-mesh, which is shifted off Γ, lacks the crystal's symmetry. For 107 bulk crystals with that warning, the HSE06 gaps were within 0.1 eV of VASP's. Its effect on the slabs is untested.", "warnings": ["Nothing tests how far the two crystals would react in time, or whether this interface could be grown. Other faces, endings or oxygen contents can give very different values."], "caution": "Some of these results are doubtful; see the notes after them.", "substrate": {"formula": "CdSnAs2", "space_group": "I-42d", "lattice_lengths_A": [6.121, 6.121, 11.989], "face": "(110)", "cells_in_the_ending": 1, "outer_planes_before_relaxing": "CdSnAs₂, CdSnAs₂ at 2.2 Å", "on_the_relaxed_bare_face": "each element's outermost atom lies at a depth of 0.0 Å for As, 0.9 Å for Cd and 0.9 Å for Sn", "hse06_gap_eV": 0.19, "r2scan_rvv10_gap_without_spin_orbit_coupling_eV": 0.05, "spin_orbit_coupling_included": true, "bare_ionisation_energy_eV": 5.1, "bare_electron_affinity_eV": 4.91}, "film": {"formula": "CsGeI3", "space_group": "R3m", "lattice_lengths_A": [8.339, 8.339, 10.515], "face": "(11-20)", "cells_in_the_ending": 1, "outer_planes_before_relaxing": "I, CsGeI at 2.1 Å (the cut goes through a plane of I₂, and leaves it partly filled, with I)", "on_the_relaxed_bare_face": "each element's outermost atom lies at a depth of 0.0 Å for I, 1.6 Å for Ge and 2.1 Å for Cs", "note": "The lattice lengths are the unstrained crystal's, and the bare levels the strained film's.", "hse06_gap_eV": 1.07, "r2scan_rvv10_gap_without_spin_orbit_coupling_eV": 0.84, "spin_orbit_coupling_included": true, "bare_ionisation_energy_eV": 5.17, "bare_electron_affinity_eV": 4.1}, "fit": "2 cells of CsGeI₃(11-20) on 2 of CdSnAs₂(110), with [1-102] along [1-10], in 103.8 Å² and 148 atoms; the film is strained by +2.8% and −0.2% in the plane and −0.6% along its normal", "values": {"valence_offset_eV": -0.53, "conduction_offset_eV": 0.35, "work_of_separation_J_per_m2": 0.26, "shortest_distance_across_A": 3.16, "interface_dipole_eV": -0.46, "alignment": "straddling (type I), with the lower conduction edge in CdSnAs₂ and the higher valence edge in CdSnAs₂"}, "standard_errors": {}, "definitions": {"valence_offset_eV": "The film's valence edge less the substrate's.", "conduction_offset_eV": "The film's conduction edge less the substrate's.", "work_of_separation_J_per_m2": "The energy to part the interface into two relaxed slabs, with the film still strained.", "shortest_distance_across_A": "The shortest distance between an atom of the substrate and one of the film.", "interface_dipole_eV": "How far joining raises the film's levels against the substrate's, from where a common vacuum level puts them."}, "search": ["the learned potential PET-MAD, with D3's dispersion, relaxed 32 placings, and has a work of separation of 0.26 J/m² for this one", "CdSnAs₂ ends, before relaxing and in one cell of its face, in CdSnAs₂, CdSnAs₂ at 2.2 Å", "CsGeI₃ ends, before relaxing and in one cell of its face, in I, CsGeI at 2.1 Å (the cut goes through a plane of I₂, and leaves it partly filled, with I)"], "other_endings": [], "bonding": "shortest distance across 3.16 Å (I–Sn, the film's atom first); contacts within 1.17 times their covalent radii and 0.7 Å of both atoms' shortest: I–Sn 1.0 per nm² at 3.16 Å, I–Cd 1.0 per nm² at 3.18 Å, Cs–As 1.9 per nm² at 3.76–3.95 Å", "structure": {"cell_A": [[5.067, 7.018, 0.0], [-9.72, 7.018, 0.0], [0.0, 0.0, 61.44]], "symbols": "As Cd Sn As As Cd Sn As As Cd Sn As As Cd Sn As As Cd Sn As As Cd Sn As As Cd Sn As As Cd Sn As As Cd Sn As As Cd Sn As As Cd Sn As As Cd Sn As As Cd Sn As As Cd Sn As As Cd Sn As As Cd Sn As As Cd Sn As As Cd Sn As As Cd Sn As As Cd Sn As As Cd Sn As As Cd Sn As I Cs Ge I I I Cs Ge I I I Cs Ge I I I Cs Ge I I I Cs Ge I I I Cs Ge I I I Cs Ge I I I Cs Ge I I I Cs Ge I I I Cs Ge I I I Cs Ge I I I Cs Ge I I", "substrate_atoms": 88, "positions_from_the_learned_potential_A": [[2.46, 6.3, 6.52], [2.22, 3.85, 7.37], [-2.75, 7.2, 7.38], [-0.15, 2.71, 6.79], [-1.07, 6.18, 9.07], [1.46, 6.98, 8.91], [-1.19, 3.55, 9.04], [-5.97, 9.63, 9.11], [0.03, 2.66, 11.21], [-2.34, 7.03, 11.25], [2.51, 3.5, 11.24], [2.56, 6.13, 11.21], [-5.98, 9.63, 13.37], [-1.16, 3.51, 13.39], [1.37, 7.02, 13.39], [-1.1, 6.16, 13.4], [2.6, 6.16, 15.53], [-7.19, 10.53, 15.55], [-2.33, 7.02, 15.55], [0.04, 2.62, 15.57], [-1.12, 6.13, 17.69], [1.37, 7.02, 17.71], [-1.16, 3.51, 17.71], [-5.96, 9.67, 17.73], [0.06, 2.65, 19.86], [-2.33, 7.02, 19.88], [-7.19, 10.53, 19.88], [2.57, 6.13, 19.9], [-5.98, 9.63, 22.02], [-1.16, 3.51, 22.04], [1.37, 7.02, 22.04], [-1.1, 6.16, 22.06], [2.58, 6.18, 24.21], [2.5, 3.53, 24.16], [-2.32, 7.02, 24.2], [0.01, 2.66, 24.24], [-1.12, 6.17, 26.36], [1.43, 6.93, 26.51], [-1.2, 3.54, 26.44], [-5.98, 9.61, 26.3], [-0.02, 2.73, 28.64], [4.7, 7.15, 28.02], [2.34, 3.81, 28.14], [2.41, 6.25, 28.85], [-4.93, 6.3, 6.52], [-5.17, 3.85, 7.37], [4.64, 7.2, 7.38], [-2.48, 9.73, 6.79], [-8.47, 6.18, 9.07], [-5.93, 6.98, 8.91], [-3.52, 10.57, 9.04], [1.42, 9.63, 9.11], [-2.3, 9.68, 11.21], [-0.01, 0.01, 11.25], [0.19, 10.52, 11.24], [-4.84, 6.13, 11.21], [1.41, 9.63, 13.37], [-3.49, 10.53, 13.39], [-6.02, 7.02, 13.39], [-8.49, 6.16, 13.4], [-4.8, 6.16, 15.53], [-4.86, 3.51, 15.55], [-9.72, 7.02, 15.55], [-2.29, 9.63, 15.57], [-3.45, 13.14, 17.69], [-6.02, 7.02, 17.71], [-3.49, 10.53, 17.71], [-3.63, 2.65, 17.73], [-2.26, 9.67, 19.86], [-4.65, 14.04, 19.88], [-4.86, 3.51, 19.88], [-4.82, 6.13, 19.9], [1.41, 9.63, 22.02], [-3.49, 10.53, 22.04], [-6.02, 7.02, 22.04], [-8.49, 6.16, 22.06], [-4.81, 6.17, 24.23], [-4.86, 3.52, 24.18], [-0.0, 0.03, 24.19], [-2.27, 9.64, 24.19], [-8.46, 6.12, 26.27], [-5.95, 6.97, 26.53], [-3.52, 10.51, 26.34], [1.42, 9.61, 26.37], [-2.44, 9.86, 28.63], [-2.68, 7.2, 28.22], [-5.17, 3.84, 28.05], [-5.03, 6.21, 28.91], [1.47, 9.54, 54.92], [-1.77, 10.09, 52.79], [-2.36, 4.33, 53.33], [-4.26, 6.36, 53.23], [-3.01, 3.11, 50.95], [-0.55, 6.57, 51.06], [-4.27, 6.46, 48.94], [0.39, 8.09, 48.94], [-1.69, 9.98, 48.94], [-0.52, 6.5, 46.89], [-3.05, 2.99, 46.85], [-1.74, 9.96, 44.8], [-2.15, 4.58, 44.8], [-4.23, 6.47, 44.8], [-3.05, 2.99, 42.75], [-0.52, 6.49, 42.71], [-4.27, 6.46, 40.66], [0.39, 8.09, 40.66], [-1.69, 9.98, 40.66], [-0.52, 6.5, 38.6], [-3.05, 2.99, 38.56], [-1.74, 9.96, 36.51], [-2.15, 4.58, 36.52], [-4.23, 6.47, 36.52], [-3.07, 3.07, 34.37], [-0.47, 6.68, 34.54], [-4.4, 6.48, 32.66], [0.2, 7.96, 32.22], [-1.7, 9.94, 32.38], [-1.12, 6.12, 30.68], [-3.39, 13.04, 54.92], [3.09, 6.58, 52.79], [-7.22, 7.84, 53.33], [0.6, 2.85, 53.23], [-7.87, 6.62, 50.95], [-5.41, 10.08, 51.06], [0.59, 2.95, 48.94], [-4.47, 11.6, 48.94], [3.17, 6.47, 48.94], [-5.38, 10.01, 46.89], [-7.91, 6.49, 46.85], [3.12, 6.46, 44.8], [-7.01, 8.09, 44.8], [0.63, 2.96, 44.8], [-7.91, 6.5, 42.75], [-5.38, 10.0, 42.71], [0.59, 2.95, 40.66], [-4.47, 11.6, 40.66], [3.17, 6.47, 40.66], [-5.38, 10.01, 38.6], [-7.91, 6.49, 38.56], [3.12, 6.46, 36.51], [-7.01, 8.09, 36.52], [0.63, 2.96, 36.52], [-7.94, 6.57, 34.36], [-5.29, 10.09, 34.47], [0.46, 3.1, 32.59], [-4.66, 11.49, 32.22], [3.15, 6.38, 32.54], [-5.98, 9.56, 30.58]], "relaxed_positions_A": [[2.46, 6.3, 6.52], [2.22, 3.85, 7.37], [-2.75, 7.2, 7.38], [-0.15, 2.71, 6.79], [-1.07, 6.18, 9.07], [1.46, 6.98, 8.91], [-1.19, 3.55, 9.04], [-5.97, 9.63, 9.11], [0.03, 2.66, 11.21], [-2.34, 7.03, 11.25], [2.51, 3.5, 11.24], [2.56, 6.13, 11.21], [-5.98, 9.63, 13.37], [-1.16, 3.51, 13.39], [1.37, 7.02, 13.39], [-1.1, 6.16, 13.4], [2.6, 6.16, 15.53], [-7.19, 10.53, 15.55], [-2.33, 7.02, 15.55], [0.04, 2.62, 15.57], [-1.12, 6.13, 17.69], [1.37, 7.02, 17.71], [-1.16, 3.51, 17.71], [-5.96, 9.67, 17.73], [0.06, 2.65, 19.86], [-2.33, 7.02, 19.88], [-7.19, 10.53, 19.88], [2.57, 6.13, 19.9], [-5.98, 9.63, 22.02], [-1.16, 3.51, 22.04], [1.37, 7.02, 22.04], [-1.1, 6.16, 22.06], [2.59, 6.18, 24.21], [2.49, 3.53, 24.16], [-2.32, 7.02, 24.19], [-0.01, 2.66, 24.26], [-1.13, 6.18, 26.36], [1.43, 6.92, 26.5], [-1.2, 3.55, 26.44], [-5.98, 9.61, 26.32], [-0.01, 2.74, 28.65], [4.69, 7.17, 28.03], [2.33, 3.83, 28.12], [2.41, 6.25, 28.86], [-4.93, 6.3, 6.52], [-5.17, 3.85, 7.37], [4.64, 7.2, 7.38], [-2.48, 9.73, 6.79], [-8.47, 6.18, 9.07], [-5.93, 6.98, 8.91], [-3.52, 10.57, 9.04], [1.42, 9.63, 9.11], [-2.3, 9.68, 11.21], [-0.01, 0.01, 11.25], [0.19, 10.52, 11.24], [-4.84, 6.13, 11.21], [1.41, 9.63, 13.37], [-3.49, 10.53, 13.39], [-6.02, 7.02, 13.39], [-8.49, 6.16, 13.4], [-4.8, 6.16, 15.53], [-4.86, 3.51, 15.55], [-9.72, 7.02, 15.55], [-2.29, 9.63, 15.57], [-3.45, 13.14, 17.69], [-6.02, 7.02, 17.71], [-3.49, 10.53, 17.71], [-3.63, 2.65, 17.73], [-2.26, 9.67, 19.86], [-4.65, 14.04, 19.88], [-4.86, 3.51, 19.88], [-4.82, 6.13, 19.9], [1.41, 9.63, 22.02], [-3.49, 10.53, 22.04], [-6.02, 7.02, 22.04], [-8.49, 6.16, 22.06], [-4.8, 6.17, 24.22], [-4.87, 3.52, 24.18], [0.0, 0.04, 24.18], [-2.29, 9.64, 24.21], [-8.47, 6.13, 26.28], [-5.94, 6.96, 26.51], [-3.52, 10.53, 26.35], [1.41, 9.61, 26.39], [-2.45, 9.88, 28.65], [-2.71, 7.25, 28.19], [-5.18, 3.85, 28.05], [-5.03, 6.21, 28.92], [1.48, 9.53, 54.89], [-1.75, 10.08, 52.76], [-2.34, 4.33, 53.29], [-4.25, 6.36, 53.2], [-3.0, 3.11, 50.92], [-0.53, 6.57, 51.03], [-4.26, 6.45, 48.91], [0.4, 8.09, 48.91], [-1.68, 9.98, 48.91], [-0.5, 6.5, 46.86], [-3.04, 2.98, 46.82], [-1.72, 9.96, 44.77], [-2.13, 4.58, 44.77], [-4.21, 6.47, 44.77], [-3.04, 2.99, 42.72], [-0.5, 6.49, 42.68], [-4.26, 6.45, 40.63], [0.4, 8.09, 40.63], [-1.68, 9.98, 40.63], [-0.5, 6.5, 38.57], [-3.04, 2.98, 38.53], [-1.72, 9.96, 36.48], [-2.13, 4.58, 36.48], [-4.21, 6.47, 36.49], [-3.06, 3.08, 34.38], [-0.44, 6.66, 34.56], [-4.4, 6.48, 32.61], [0.21, 7.92, 32.22], [-1.7, 9.9, 32.39], [-1.12, 6.11, 30.69], [-3.38, 13.04, 54.89], [3.11, 6.58, 52.76], [-7.2, 7.84, 53.29], [0.61, 2.85, 53.2], [-7.86, 6.62, 50.92], [-5.39, 10.08, 51.03], [0.6, 2.95, 48.91], [-4.46, 11.6, 48.91], [3.18, 6.47, 48.91], [-5.36, 10.01, 46.86], [-7.9, 6.49, 46.82], [3.14, 6.45, 44.77], [-6.99, 8.09, 44.77], [0.65, 2.96, 44.77], [-7.9, 6.5, 42.72], [-5.36, 10.0, 42.68], [0.6, 2.95, 40.63], [-4.46, 11.6, 40.63], [3.18, 6.47, 40.63], [-5.36, 10.01, 38.57], [-7.9, 6.49, 38.53], [3.14, 6.45, 36.48], [-6.99, 8.09, 36.48], [0.65, 2.96, 36.49], [-7.94, 6.59, 34.38], [-5.26, 10.09, 34.48], [0.45, 3.08, 32.56], [-4.65, 11.44, 32.19], [3.13, 6.33, 32.54], [-5.96, 9.54, 30.62]], "largest_force_eV_per_A": 0.057}, "notes_on_the_results": {"warnings": ["r²SCAN inverts CdSnAs₂'s bands, at least with spin–orbit coupling, so its shifts are those of its p and s levels at Γ, which were told apart once beforehand. Its edges are less sure for that.", "CsGeI₃'s bare levels, and so the dipole, are those of its partly filled plane, and may be far from a real surface's. So may the line-up, where the crystals hardly bond."]}, "run_times": ["structure search with the learned potential PET-MAD and D3 (148 atoms): 291 s on 16 vCPUs (AMD EPYC).", "r²SCAN+rVV10 potentials and edges of a bulk crystal in our DFT code, 2 runs (5 to 8 atoms): 7 to 18 s each on 16 vCPUs (AMD EPYC).", "HSE06 band edges of a bulk crystal in our DFT code, 2 runs (5 to 8 atoms): 12 to 13 s each on 16 vCPUs (AMD EPYC).", "r²SCAN+rVV10 relaxation of a slab in our DFT code, 3 runs (60 to 148 atoms): 106 to 645 s each on 16 vCPUs (Intel Xeon).", "r²SCAN+rVV10 single point of a slab in our DFT code, 3 runs (60 to 148 atoms): 60 to 825 s each on 16 vCPUs (AMD EPYC, Intel Xeon)."]}